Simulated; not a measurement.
{"series": "Pairs of Mg on a site of Ga with a defect on a site of Ga in β-Ga2O3, at the charge -1", "what_changes": "the partner", "about": "These values are gathered from the members' own records, and the series may have further members that aren't given here. A pair of members is compared in the methods that have both. The methods disagree on it if two put it in opposite orders, each by more than any stated margin, and it's otherwise too close to tell if one is within that margin. Signs are counted likewise. A percentage is null where the mean size is within the margin. Agreement between methods doesn't show that they're right.", "quantities": [{"quantity": "the relaxation volume with the Fermi level tied to the valence band's edge, in Å³", "methods_and_checks": ["Plane-wave PAW DFT, from supercells' stresses, with each method on its own lattice. Against measurements, and as a share of their mean size, HSE06 missed the volumes of 12 dopants in Si, Ge, GaAs and diamond by 20% on average, the pressure shifts of 16 levels in Si, Ge, GaAs and InP by 19%, and the traceless dipoles of 6 defects in Si and diamond by 26%, with every clear sign right. Most of those levels' shifts are largely the band's own. No other host was checked, and so no oxide or nitride."], "members": [{"member": "Al on a site of Ga", "HSE06": -0.4, "DD-r²SCAN": -0.2, "r²SCAN": -0.2, "HSEsol": -0.2}, {"member": "Be on a site of Ga", "HSE06": -3.0, "DD-r²SCAN": -2.7, "r²SCAN": -3.4}, {"member": "Ca on a site of Ga", "note": "In the search this pair lay above its separated parts at every Fermi level, so it isn't bound, and would last only while they can't move.", "HSE06": 17.1, "DD-r²SCAN": 16.8, "HSEsol": 16.3}, {"member": "Fe on a site of Ga", "HSE06": 5.0, "DD-r²SCAN": 5.0, "r²SCAN": 5.1}, {"member": "Zn on a site of Ga", "HSE06": 6.9, "DD-r²SCAN": 6.6, "r²SCAN": 6.1}], "agreement": {"margin": 0.7, "all methods": {"on_each_member's_sign": {"agree": 4, "disagree": 0, "too_close_to_tell": 1}, "on_each_pair's_order": {"agree": 10, "disagree": 0}}, "DD-r²SCAN against HSE06": {"on_each_member's_sign": {"agree": 4, "disagree": 0, "too_close_to_tell": 1}, "on_each_pair's_order": {"agree": 10, "disagree": 0}, "mean_difference": -0.02, "mean_absolute_difference_as_percent_of_the_mean_size": 3.4, "mean_absolute_difference_in_changes_between_members_as_percent_of_their_mean_size": 3.6}, "r²SCAN against HSE06": {"on_each_member's_sign": {"agree": 3, "disagree": 0, "too_close_to_tell": 1}, "on_each_pair's_order": {"agree": 6, "disagree": 0}, "mean_difference": -0.225, "mean_absolute_difference_as_percent_of_the_mean_size": 9.8, "mean_absolute_difference_in_changes_between_members_as_percent_of_their_mean_size": 10.0}, "HSEsol against HSE06": {"on_each_member's_sign": {"agree": 1, "disagree": 0, "too_close_to_tell": 1}, "on_each_pair's_order": {"agree": 1, "disagree": 0}, "mean_difference": -0.3, "mean_absolute_difference_as_percent_of_the_mean_size": 5.7, "mean_absolute_difference_in_changes_between_members_as_percent_of_their_mean_size": 5.7}}}]}